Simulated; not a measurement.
{"formula": "Rb3GdSi2O7", "space_group": "P6_3/mmc", "property": "magnetic ground state among collinear orders", "method": {"name": "r²SCAN", "program": "dft", "known_error": "On compounds whose moments are Gd's in our tests, it told rightly whether a magnet has a net moment or is an antiferromagnet in 74 of 88, and gave a net moment to 14 of the 68 antiferromagnets. Its competing phases and elements may have used any of our builds. Put on one zero, their energies agreed within 0.13 meV per atom in nine of ten, but about one magnetic run in fifty ended in another state."}, "notes": ["The moments are spins alone, and a site's is that within a sphere whose radius is about 0.4 of its atom's shortest bond.", "This is the lowest state found from six collinear starts.", "The gap in r²SCAN is typically 20 to 30% too narrow, by our tests."], "caution": "Some of these results are doubtful; see the notes after them.", "values": {"magnetic_order": "ferromagnetic", "kind_of_order_is_decided_in_this_method": false, "net_moment_μB_per_formula_unit": 7.0, "magnetisation_T": 0.38, "site_moments_μB": {"Gd": 6.87}}, "structure": {"cell": {"a": 5.908, "c": 14.205}, "sites": [["Rb", "2b", 0, 0, 0.25], ["Rb", "4f", "1/3", "2/3", 0.596], ["Gd", "2a", 0, 0, 0], ["Si", "4f", "1/3", "2/3", 0.1327], ["O", "2c", "1/3", "2/3", 0.25], ["O", "12k", 0.1826, 0.3652, 0.0962]], "relaxed_in": "r²SCAN", "starting_structure": "a guess, made by putting other elements into another crystal's structure, and relaxing or resizing it with learned potentials"}, "ground_state": {"method": "r²SCAN", "program": "dft", "energy_above_hull_meV_per_atom": 0}, "notes_on_the_results": {"notes": ["The lowest orders that were compared lie within 1 meV per magnetic atom of each other, so in this method the crystal would order only below about 10 K, if at all, unless other pairs of spins couple more strongly.", "The magnetic order is undecided, since the lowest states are too close to rank with confidence. One of them has opposed spins and no net moment, and the values are for another."]}}